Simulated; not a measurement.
{"property": "segregation of a dopant, solute or vacancy to a planar fault", "host": "Ta", "host_structure": "bcc", "fault": "top of the slip by 1/2[1 -1 1] on (1 1 0)", "guest": "Te on a site of Ta", "series": ["Guests on sites of Ta at the top of the slip by 1/2[1 -1 1] on (1 1 0) in bcc Ta"], "definition": "A segregation energy is that of the cell with the guest at a site, less that with it at the reference, 10.6 Å from the fault's middle. A negative one means that the fault binds the guest. The crystal has slipped by 0.50 of the vector, where its energy is highest, so a negative one lowers the barrier to slip.", "method": "r²SCAN, with plane waves and PAW, in a fixed periodic cell of 108 sites, in which the faults lie 21 Å apart and the guest 9.3 Å from its images. The learned potential PET-MAD, which knows no charge, relaxed 15 starts, with the guest or its neighbours pushed off each site. r²SCAN relaxed every atom, from each ideal site, keeping each start's symmetry, with each atomic plane's centre held sideways. The plane waves faded out smoothly about a cutoff of 330 eV, with Gaussian smearing of 0.2 eV, and energies are taken to zero width. It was relaxed on 4×3×1 k-points, and its energy is on 7×6×2 (generalised). The DFT code's search for lower electronic states ran on each final structure, on the coarser mesh, and included magnetic ones. PBEsol and RPBE repeated the main sites as single points on r²SCAN's structures, at 300 and 300 eV. The structures were scaled by 0.993 for PBEsol and 1.010 for RPBE, which brings the pure host to that functional's own volume. There is no spin–orbit coupling, and no vibration or temperature. Neighbours are listed out to 3.49 Å, or to 1.22 times the nearest one's distance if that is more.", "known_errors": "These segregation energies haven't been checked against measurements. Wider or longer cells, or denser k-meshes, moved the energies of ten substitutional solutes in nonmagnetic elemental metals by 0.005 eV (5%) on average, and at most by 0.02. Larger cells weren't tried in compounds. A search with three times the starts and no symmetry changed one of 13 cases drawn at random, none of them an interstitial, by over 0.01 eV. That was Ni in TiN, by 0.06, which can leave its site in several directions. A metal's expansion is an estimate, corrected by the finer mesh's stress and a guessed stiffness, and can differ by 0.05 Å from its relaxed structure's.", "segregation_energy_on_the_site_nearest_the_fault's_middle_eV": {"r2SCAN": -0.325, "PBEsol": -0.322, "RPBE": -0.332}, "agreement": "The methods agree on the sign. They span 0.01, or 3% of their mean size.", "sites": [{"height_ang": -1.24, "segregation_energy_eV": {"r2SCAN": -0.325, "PBEsol": -0.322, "RPBE": -0.332}, "r2SCAN": {"without_the_guest": {"neighbours_ang": "6 Ta at 2.863, 2 Ta at 2.870, 2 Ta at 3.305, 2 Ta at 3.312", "bader_charge_e": -0.02}, "neighbours_ang": "2 Ta at 2.862, 1 Ta at 2.894, 1 Ta at 2.901, 2 Ta at 2.909, 1 Ta at 2.939, 1 Ta at 2.946, 1 Ta at 3.237, 1 Ta at 3.246, 1 Ta at 3.313, 1 Ta at 3.322", "move_off_the_site_ang": 0.14, "bader_charge_e": -1.07, "segregation_on_the_coarser_mesh_eV": -0.31}}, {"height_ang": -3.59, "segregation_energy_eV": {"r2SCAN": 0.16, "PBEsol": 0.176, "RPBE": 0.146}, "r2SCAN": {"without_the_guest": {"neighbours_ang": "2 Ta at 2.848, 4 Ta at 2.862, 2 Ta at 2.870, 2 Ta at 3.292, 2 Ta at 3.305, 2 Ta at 3.312", "bader_charge_e": 0.02}, "neighbours_ang": "2 Ta at 2.913, 1 Ta at 2.917, 3 Ta at 2.926, 2 Ta at 2.962, 1 Ta at 3.288, 2 Ta at 3.298, 1 Ta at 3.307, 1 Ta at 3.359, 1 Ta at 3.364", "move_off_the_site_ang": 0.03, "bader_charge_e": -1.04, "segregation_on_the_coarser_mesh_eV": 0.144}}, {"height_ang": -5.91, "segregation_energy_eV": {"r2SCAN": 0.136}, "r2SCAN": {"without_the_guest": {"neighbours_ang": "2 Ta at 2.848, 4 Ta at 2.862, 2 Ta at 2.867, 2 Ta at 3.292, 4 Ta at 3.307", "bader_charge_e": 0.01}, "neighbours_ang": "2 Ta at 2.917, 3 Ta at 2.924, 3 Ta at 2.931, 2 Ta at 3.305, 1 Ta at 3.315, 2 Ta at 3.328, 1 Ta at 3.334", "move_off_the_site_ang": 0.03, "bader_charge_e": -1.05, "segregation_on_the_coarser_mesh_eV": 0.158}}, {"height_ang": -8.25, "segregation_energy_eV": {"r2SCAN": 0.018}, "r2SCAN": {"without_the_guest": {"neighbours_ang": "6 Ta at 2.862, 2 Ta at 2.867, 6 Ta at 3.306", "bader_charge_e": 0.0}, "neighbours_ang": "2 Ta at 2.925, 2 Ta at 2.931, 4 Ta at 2.937, 5 Ta at 3.321, 1 Ta at 3.329", "move_off_the_site_ang": 0.0, "bader_charge_e": -1.05, "segregation_on_the_coarser_mesh_eV": 0.029}}, {"height_ang": -10.59, "role": "the reference", "stands_at_eV": 0.0, "r2SCAN": {"without_the_guest": {"neighbours_ang": "8 Ta at 2.862, 6 Ta at 3.305", "bader_charge_e": 0.0}, "neighbours_ang": "2 Ta at 2.926, 6 Ta at 2.933, 2 Ta at 3.313, 4 Ta at 3.325", "move_off_the_site_ang": 0.0, "bader_charge_e": -1.05}}], "change_in_the_fault's_energy_for_each_percent_of_those_sites_mJ_per_m2": {"about": "It's an estimate for dilute guests spread at random, with no segregation. One part sums the energies on the 6 atomic planes of Ta nearest the fault, and is uncertain by about 2.2, from the reference alone. The other is from the fault's own stress, as each per cent changes the lattice by +0.053%, taken as alike along all axes.", "r2SCAN": -0.6, "its_parts": {"from_the_sites": -1.2, "from_the_lattice": 0.6}}, "relaxation_volume_at_the_reference_from_the_cell's_pressure_r2SCAN_ang3": 2.9, "clean_fault_r2SCAN": {"energy_mJ_per_m2": 765, "expansion_along_the_normal_ang": 0.14, "volume_for_each_site_ang3": 18.17}, "perfect_crystal_r2SCAN": {"space_group": "Im-3m (229)", "unstrained_cell_to_which_the_indices_refer": {"a_ang": 3.305, "b_ang": 3.305, "c_ang": 3.305, "alpha": 90.0, "beta": 90.0, "gamma": 90.0}, "bulk_modulus_at_fixed_shape_and_sites_GPa": 200}, "structures_r2SCAN": {"about": "The atoms are those nearest the guest, in Å from it, with z along the fault's normal.", "cell_ang": [[7.633, -5.397, 0.0], [1.908, 10.794, 0.0], [-1.431, 0.0, 21.175]], "at_a_height_of_-1.24_ang": ["Te 0.000 0.000 0.000", "Ta -0.993 -1.378 -2.303", "Ta 0.988 1.391 -2.299", "Ta 0.946 -2.731 0.152", "Ta -0.952 2.736 0.159", "Ta 2.904 -0.015 0.119", "Ta -2.909 0.020 0.114", "Ta 1.414 0.027 2.576", "Ta -1.431 -0.005 2.576", "Ta 1.913 -1.353 -2.232", "Ta -1.922 1.365 -2.232", "Ta -1.926 -2.691 0.142", "Ta 1.919 2.708 0.148", "Ta -0.498 -2.777 2.650", "Ta 0.491 2.785 2.659", "Ta 2.364 -2.684 2.624", "Ta -2.372 2.703 2.626", "Ta -0.004 0.006 -4.562", "Ta 0.000 -4.043 -2.196", "Ta -0.007 4.050 -2.192", "Ta 3.826 1.353 -2.216", "Ta -3.832 -1.342 -2.219", "Ta -3.820 2.700 0.157", "Ta -4.264 0.011 2.628", "Ta -3.347 -2.703 2.631", "Ta 3.345 2.704 2.635", "Ta 0.484 -1.337 4.948", "Ta -0.488 1.343 4.949"], "at_the_reference": ["Te 0.000 0.000 0.000", "Ta 2.926 -0.004 -0.001", "Ta -2.926 0.004 0.001", "Ta -0.980 2.764 0.000", "Ta 0.978 1.377 -2.398", "Ta -0.978 -1.377 2.398", "Ta 0.980 -2.764 0.000", "Ta 0.974 1.378 2.401", "Ta -0.974 -1.378 -2.401", "Ta 1.912 2.706 0.000", "Ta -1.912 -2.706 0.000", "Ta -1.916 1.357 -2.353", "Ta 1.916 -1.357 2.353", "Ta -1.919 1.360 2.352", "Ta 1.919 -1.360 -2.352", "Ta 3.816 -2.699 0.000", "Ta 3.817 1.339 2.342", "Ta -3.817 -1.339 -2.342", "Ta 3.818 1.343 -2.342", "Ta -3.818 -1.343 2.342", "Ta -0.007 4.051 2.342", "Ta -0.009 4.051 -2.341", "Ta 0.009 -4.051 2.341", "Ta 0.007 -4.051 -2.342", "Ta 0.001 0.000 -4.685", "Ta -0.001 0.000 4.685"]}, "run_times": ["r²SCAN relaxation of the perfect crystal, in the DFT code (1 atoms): 18 s on 8 vCPUs (AMD EPYC).", "r²SCAN single points of the perfect crystal, in the DFT code (9 atoms): 131 s on 8 vCPUs (AMD EPYC).", "r²SCAN relaxations and single points along a slip, in the DFT code (9 atoms): 742 s on 16 vCPUs (AMD EPYC).", "a search of a guest's sites and forms on the learned potential PET-MAD (108 atoms): 34 s on 16 vCPUs (Intel Xeon).", "r²SCAN runs of the wide cell without a guest, in the DFT code, 2 runs (108 atoms): 214 to 974 s each on 16 vCPUs (AMD EPYC).", "r²SCAN relaxation and single point of a guest at one site, in the DFT code, 5 runs (108 atoms): 1,643 to 1,870 s each on 16 vCPUs (AMD EPYC).", "PBEsol search for the perfect crystal's volume, in the DFT code (1 atoms): 7 s on 8 vCPUs (AMD EPYC).", "PBEsol single points on r²SCAN's structures, in the DFT code, 3 runs (108 atoms): 817 to 1,387 s each on 16 vCPUs (AMD EPYC, AMD EPYC 9755).", "RPBE search for the perfect crystal's volume, in the DFT code (1 atoms): 6 s on 8 vCPUs (AMD EPYC).", "RPBE single points on r²SCAN's structures, in the DFT code, 3 runs (108 atoms): 1,024 to 4,070 s each on 16 vCPUs (AMD EPYC, AMD EPYC 9755, Intel Xeon)."]}